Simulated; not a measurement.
{"property": "how strain changes a point defect's energies", "host": "zinc-blende GaAs", "formula": "GaAs", "defect": "Ga on a site of As paired with a vacancy of As", "symbol": "Ga_As–v_As", "method": "Plane-wave PAW DFT, in a supercell of 256 sites with one k-point away from Γ, Gaussian smearing of 0.01 eV and no symmetry, at 0 K and without vibrations, dispersion or spin–orbit coupling. Each charge starts from its own lowest site, structure and spin, which a search of many sites, rebonded shapes and random moves had found in r²SCAN and HSE06, without strain and with an older build. Other low shapes or spins were tried again here, and any that came lower was taken. HSE06 relaxed the atoms to 0.005 eV/Å without strain, and to 0.01 at each strain of the series. DD-r²SCAN and r²SCAN each moved the atoms again, without strain. Each method has its own lattice and elastic constants, and its cutoff's middle is 390 eV in HSE06, 450 eV in DD-r²SCAN and 450 eV in r²SCAN. DD-r²SCAN is a dielectric-dependent global hybrid on r²SCAN, whose 8.6% of exact exchange is the inverse of r²SCAN's optical permittivity. G₀W₀ gives only the slope of the host's gap, on r²SCAN's orbitals and lattice and among 6×6×6 k-points, and warned that its gap or screening isn't converged. Each relaxed cell was searched for lower electronic states, with an open shell's net spin held. A strained one starts from the unstrained structure and magnetic order, so another form may come lower under strain. Dipoles come from the stress less the perfect supercell's, averaged over the defect's own symmetry. Charged formation energies have Kumagai and Oba's correction, with r²SCAN's static permittivity and its slope in the strain. Their dipoles take the band edge's own slope, in place of the program's estimated offset.", "known_error": "Against measurements, and as a share of their mean size, HSE06 missed the volumes of 12 dopants in Si, Ge, GaAs and diamond by 20% on average, the pressure shifts of 16 levels in Si, Ge, GaAs and InP by 19%, and the traceless dipoles of 6 defects in Si and diamond by 26%, with every clear sign right. Most of those levels' shifts are largely the band's own. No other host was checked, and so no oxide or nitride.", "definitions": "Strain and stress are positive in tension. The conventional cell's a lies along x and its b in the plane of x and y, and tensors are listed as xx, yy, zz, yz, xz and xy. The elastic dipole is minus the formation energy's slope in the strain, with the atoms' chemical potentials fixed. The relaxation volume is that energy's slope in the pressure, where 1 Å³ is 6.24 meV/GPa. It's the crystal's change of volume at a fixed number of sites. An atom's listed neighbours are only its nearest, and may leave out bonds that are over about a tenth longer. So these volumes and the series leave out the new site that a vacancy's atom may take elsewhere, which its formation volume and enthalpy would include. A charged defect's values depend on where its electrons go, and have the Fermi level tied to the valence band's top unless they name the conduction band. Where a strain splits either edge, dipoles and slopes take its mean, while the series takes the highest valence state and the lowest conduction one. Under biaxial strain the crystal is a film on the named plane with a free face, and under uniaxial stress a bar along the named direction with free sides, both by linear elasticity. Slopes are for the printed orientation under each equivalent plane or direction. The series takes at each sign the one that lowers the energy most, as if the defect could turn. Each charge is oriented and turned by itself, so the difference of two charges' printed slopes needn't be a level's.", "notes": ["By the search it can also take the charge -3 and +2, at which it wasn't strained."], "host_crystal": {"space_group": "F-43m", "a_b_c_Å": {"HSE06": [5.684, 5.684, 5.684], "DD-r²SCAN": [5.658, 5.658, 5.658], "r²SCAN": [5.668, 5.668, 5.668]}, "volume_per_atom_Å3": {"HSE06": 22.95, "DD-r²SCAN": 22.64, "r²SCAN": 22.76}, "bulk_modulus_GPa": {"HSE06": 72, "DD-r²SCAN": 75, "r²SCAN": 72}, "elastic_constants_in_HSE06_GPa": {"C11": 117, "C12": 50, "C44": 60}, "band_gap_eV": {"HSE06": 1.28, "DD-r²SCAN": 1.4, "r²SCAN": 0.96}, "gap_under_pressure_meV_per_GPa": {"HSE06": 117.0, "DD-r²SCAN": 113.9, "r²SCAN": 110.7, "G₀W₀": 123.9}, "dipole_to_add_per_unit_charge_for_the_conduction_band_in_HSE06_eV": [8.4, 8.4, 8.4, 0.0, 0.0, 0.0]}, "states": [{"charge": 1, "net_spin_μB": 0, "structure_in_HSE06": {"point_group_within_0.04_Å": "m", "in_words": "One Ga has 4 Ga at 2.36 to 2.46 Å, and lies 0.16 Å from a site of As, which in the perfect crystal has 4 neighbours at a mean 2.46 Å. A site of As, which in the perfect crystal has 4 neighbours at a mean 2.46 Å, is empty, with 1 Ga at 2.85 Å and 3 Ga at 3.01 to 3.02 Å from its middle. The host's other largest moves are Ga by 0.56 Å, Ga by 0.56 Å, Ga by 0.54 Å and Ga by 0.40 Å.", "nearest_atoms_Å": ["Ga -1.41 -0.07 -1.41", "Ga -0.28 1.66 -0.28", "Ga -2.89 -1.31 -0.04", "Ga -0.04 -1.31 -2.89", "Ga -2.74 1.49 -2.74", "Ga 3.13 1.83 3.13", "Ga -0.36 -1.69 3.11", "Ga 3.11 -1.69 -0.36"]}, "Bader_charges_and_volumes_in_HSE06": "Ga -0.03 e and 22.5 Å³; the perfect host's As -0.82 e and 29.4 Å³; the perfect host's Ga +0.82 e and 16.5 Å³", "elastic_dipole_eV": {"HSE06": [9.8, 13.1, 9.8, 0.3, -2.5, 0.3], "DD-r²SCAN": [9.1, 12.6, 9.1, 0.3, -2.6, 0.3], "r²SCAN": [8.8, 12.2, 8.8, 0.3, -2.6, 0.3]}, "relaxation_volume_Å3": {"HSE06": 24.2, "DD-r²SCAN": 22.0, "r²SCAN": 22.0}, "relaxation_volume_with_the_Fermi_level_at_the_conduction_band_Å3": {"HSE06": 43.0, "DD-r²SCAN": 40.3, "r²SCAN": 39.7}, "slopes_of_the_formation_energy": {"meV_per_%_of_biaxial_strain": {"(0 0 1), (1 0 0)": {"HSE06": -145, "DD-r²SCAN": -139, "r²SCAN": -134}, "(0 1 0)": {"HSE06": -85, "DD-r²SCAN": -75, "r²SCAN": -72}}, "meV_per_%_of_strain_under_uniaxial_stress": {"[1 1 0], [0 1 1]": {"HSE06": -75, "DD-r²SCAN": -72, "r²SCAN": -69}, "[1 -1 0], [1 0 -1], [0 1 -1]": {"HSE06": -68, "DD-r²SCAN": -65, "r²SCAN": -63}, "[1 0 1]": {"HSE06": -16, "DD-r²SCAN": -10, "r²SCAN": -9}}}}, {"charge": 0, "net_spin_μB": 1, "structure_in_HSE06": {"point_group_within_0.04_Å": "m", "in_words": "One Ga has 4 Ga at 2.44 to 2.63 Å, and lies 0.43 Å from a site of As, which in the perfect crystal has 4 neighbours at a mean 2.46 Å. A site of As, which in the perfect crystal has 4 neighbours at a mean 2.46 Å, is empty, with 1 Ga at 1.80 Å, 1 Ga at 2.02 Å and 2 Ga at 2.90 Å from its middle. The host's other largest moves are Ga by 0.69 Å, Ga by 0.55 Å, Ga by 0.43 Å and Ga by 0.43 Å. The largest moments, in μB, are 0.22 on Ga and 0.16 on Ga.", "nearest_atoms_Å": ["Ga 1.27 -0.01 -1.27", "Ga -0.31 -1.19 0.31", "Ga -2.30 -1.39 2.30", "Ga 0.17 1.28 -3.03", "Ga 3.03 1.28 -0.17", "Ga 2.88 -1.32 -2.88", "Ga -2.92 1.68 -0.43", "Ga 0.43 1.68 2.92"]}, "Bader_charges_and_volumes_in_HSE06": "Ga +0.02 e and 23.5 Å³", "elastic_dipole_eV": {"HSE06": [-3.4, -1.8, -3.4, -1.7, 7.4, 1.7], "DD-r²SCAN": [-4.0, -2.4, -4.0, -1.6, 7.4, 1.6], "r²SCAN": [-4.0, -2.7, -4.0, -1.3, 7.1, 1.3]}, "relaxation_volume_Å3": {"HSE06": -6.3, "DD-r²SCAN": -7.3, "r²SCAN": -7.9}, "slopes_of_the_formation_energy": {"meV_per_%_of_biaxial_strain": {"(0 0 1), (1 0 0)": {"HSE06": 23, "DD-r²SCAN": 30, "r²SCAN": 33}, "(0 1 0)": {"HSE06": 53, "DD-r²SCAN": 58, "r²SCAN": 56}}, "meV_per_%_of_strain_under_uniaxial_stress": {"[1 1 0], [0 1 -1]": {"HSE06": -6, "DD-r²SCAN": -2, "r²SCAN": 3}, "[1 -1 0], [0 1 1]": {"HSE06": 28, "DD-r²SCAN": 31, "r²SCAN": 30}, "[1 0 -1]": {"HSE06": 101, "DD-r²SCAN": 104, "r²SCAN": 100}, "[1 0 1]": {"HSE06": -49, "DD-r²SCAN": -47, "r²SCAN": -45}}}}, {"charge": -1, "net_spin_μB": 0, "structure_in_HSE06": {"point_group_within_0.04_Å": "1", "in_words": "One Ga has 4 Ga at 2.37 to 2.43 Å, and lies on a site of As, which in the perfect crystal has 4 neighbours at a mean 2.46 Å. A site of As, which in the perfect crystal has 4 neighbours at a mean 2.46 Å, is empty, with 2 Ga at 1.98 to 2.08 Å and 2 Ga at 2.75 to 2.90 Å from its middle. The host's other largest moves are Ga by 0.56 Å, Ga by 0.44 Å, Ga by 0.43 Å and Ga by 0.30 Å.", "nearest_atoms_Å": ["Ga -1.42 0.06 1.42", "Ga 2.44 -1.10 -2.76", "Ga 0.29 1.05 -2.77", "Ga -2.81 1.34 0.00", "Ga -0.03 1.31 2.87", "Ga -0.21 -1.58 0.20", "Ga -2.74 -1.48 2.75", "Ga 3.06 1.63 0.27"]}, "Bader_charges_and_volumes_in_HSE06": "Ga -0.03 e and 21.9 Å³", "elastic_dipole_eV": {"HSE06": [-4.3, -1.6, 0.2, 0.2, 2.1, 5.4], "DD-r²SCAN": [-4.9, -2.1, -0.4, 0.2, 2.0, 5.5], "r²SCAN": [-4.9, -2.2, -0.7, 0.2, 2.0, 5.2]}, "relaxation_volume_Å3": {"HSE06": -4.3, "DD-r²SCAN": -5.2, "r²SCAN": -5.8}, "relaxation_volume_with_the_Fermi_level_at_the_conduction_band_Å3": {"HSE06": -23.0, "DD-r²SCAN": -23.5, "r²SCAN": -23.5}, "slopes_of_the_formation_energy": {"meV_per_%_of_biaxial_strain": {"(0 0 1)": {"HSE06": 60, "DD-r²SCAN": 67, "r²SCAN": 65}, "(0 1 0)": {"HSE06": 28, "DD-r²SCAN": 34, "r²SCAN": 37}, "(1 0 0)": {"HSE06": -22, "DD-r²SCAN": -17, "r²SCAN": -12}}, "meV_per_%_of_strain_under_uniaxial_stress": {"[1 1 0]": {"HSE06": -26, "DD-r²SCAN": -23, "r²SCAN": -21}, "[1 -1 0]": {"HSE06": 85, "DD-r²SCAN": 88, "r²SCAN": 85}, "[1 0 -1]": {"HSE06": 35, "DD-r²SCAN": 37, "r²SCAN": 38}, "[0 1 1]": {"HSE06": -13, "DD-r²SCAN": -10, "r²SCAN": -8}, "[0 1 -1]": {"HSE06": -9, "DD-r²SCAN": -7, "r²SCAN": -4}, "[1 0 1]": {"HSE06": -7, "DD-r²SCAN": -4, "r²SCAN": -2}}}}], "levels": [{"transition": "(+1/0)", "above_the_valence_band_eV": {"HSE06": 0.53, "DD-r²SCAN": 0.38, "r²SCAN": 0.16}, "growth_of_its_distance_from_the_valence_band_meV_per_GPa": {"HSE06": -191, "DD-r²SCAN": -183, "r²SCAN": -186}, "growth_of_its_distance_from_the_conduction_band_meV_per_GPa": {"HSE06": 308, "DD-r²SCAN": 297, "r²SCAN": 297}}, {"transition": "(0/-1)", "above_the_valence_band_eV": {"HSE06": 0.54, "DD-r²SCAN": 0.51, "r²SCAN": 0.32}, "growth_of_its_distance_from_the_valence_band_meV_per_GPa": {"HSE06": 13, "DD-r²SCAN": 13, "r²SCAN": 13}, "growth_of_its_distance_from_the_conduction_band_meV_per_GPa": {"HSE06": 104, "DD-r²SCAN": 101, "r²SCAN": 98}}], "agreement_of_the_methods": "Each of the defect's volumes and slopes has 3 methods. Of the 27 that aren't close to zero, they agree on every sign, and their range is a median 9% of the largest size. They agree on the order of the charges' volumes.", "series_in_HSE06": {"hydrostatic_pressure": {"volume_change_%": [-1.5, 0.0, 1.5], "pressure_GPa": [1.12, 0.0, -1.04], "band_gap_eV": [1.413, 1.285, 1.158], "charge_+1": {"change_in_formation_energy_meV": [158, 0, -165], "the_same_at_the_conduction_band_meV": [287, 0, -292], "mean_distance_from_Ga_to_its_4_nearest_Ga_Å": [2.377, 2.387, 2.397], "mean_distance_from_an_empty_site_of_As_to_its_neighbours_Å": [2.94, 2.977, 3.013]}, "charge_0": {"change_in_formation_energy_meV": [-54, 0, 32], "mean_distance_from_Ga_to_its_4_nearest_Ga_Å": [2.496, 2.511, 2.526], "mean_distance_from_an_empty_site_of_As_to_its_neighbours_Å": [2.361, 2.403, 2.443]}, "charge_-1": {"change_in_formation_energy_meV": [-38, 0, 18], "mean_distance_from_Ga_to_its_4_nearest_Ga_Å": [2.373, 2.384, 2.394], "mean_distance_from_an_empty_site_of_As_to_its_neighbours_Å": [2.388, 2.429, 2.469]}, "(+1/0)_above_the_valence_band_eV": [0.315, 0.527, 0.724], "(0/-1)_above_the_valence_band_eV": [0.553, 0.538, 0.523], "notes": ["At +1.5%, the two levels of the charge 0 are in reverse order, so it isn't stable at any Fermi level there."]}, "biaxial_strain_on_(0 0 1)_unless_another_is_named": {"strain_%": [-2.0, -1.0, 0.0, 1.0, 2.0], "stress_GPa": [-2.67, -1.29, 0.0, 1.2, 2.32], "volume_change_per_unit_strain": 1.15, "band_gap_eV": [1.392, 1.342, 1.285, 1.114, 0.947], "rise_of_the_valence_top_beyond_its_mean_slope_meV": [82, 39, 0, 72, 141], "what_spin–orbit_coupling_would_add_to_that_rise_meV": [1, 1, 0, -29, -48], "charge_+1": {"plane": ["(0 1 0)", "(0 1 0)", null, "(0 0 1)", "(0 0 1)"], "change_in_formation_energy_meV": [184, 107, 0, -84, -191], "the_same_at_the_conduction_band_meV": [291, 164, 0, -254, -529], "mean_distance_from_Ga_to_its_4_nearest_Ga_Å": [2.38, 2.383, 2.387, 2.396, 2.406], "mean_distance_from_an_empty_site_of_As_to_its_neighbours_Å": [2.907, 2.942, 2.977, 3.001, 3.026]}, "charge_0": {"plane": ["(0 1 0)", "(0 1 0)", null, "(0 0 1)", "(0 0 1)"], "change_in_formation_energy_meV": [-160, -66, 0, 4, -31], "mean_distance_from_Ga_to_its_4_nearest_Ga_Å": [2.493, 2.502, 2.511, 2.523, 2.532], "mean_distance_from_an_empty_site_of_As_to_its_neighbours_Å": [2.37, 2.385, 2.403, 2.441, 2.479]}, "charge_-1": {"plane": ["(0 0 1)", "(0 0 1)", null, "(1 0 0)", "(1 0 0)"], "change_in_formation_energy_meV": [-268, -116, 0, -107, -233], "mean_distance_from_Ga_to_its_4_nearest_Ga_Å": [2.367, 2.375, 2.384, 2.393, 2.403], "mean_distance_from_an_empty_site_of_As_to_its_neighbours_Å": [2.388, 2.406, 2.429, 2.464, 2.501]}, "(+1/0)_above_the_valence_band_eV": [0.183, 0.353, 0.527, 0.614, 0.686], "(0/-1)_above_the_valence_band_eV": [0.43, 0.489, 0.538, 0.427, 0.337], "notes": ["At +1% and +2%, the two levels of the charge 0 are in reverse order, so it isn't stable at any Fermi level there."]}, "uniaxial_stress_along_[1 1 0]_unless_another_is_named": {"strain_%": [-1.0, 0.0, 1.0], "stress_GPa": [-1.25, 0.0, 1.19], "volume_change_per_unit_strain": 0.56, "band_gap_eV": [1.27, 1.285, 1.2], "rise_of_the_valence_top_beyond_its_mean_slope_meV": [59, 0, 34], "what_spin–orbit_coupling_would_add_to_that_rise_meV": [-24, 0, -7], "charge_+1": {"direction": ["[1 0 1]", null, "[1 1 0]"], "change_in_formation_energy_meV": [65, 0, -46], "the_same_at_the_conduction_band_meV": [51, 0, -130], "mean_distance_from_Ga_to_its_4_nearest_Ga_Å": [2.387, 2.387, 2.391], "mean_distance_from_an_empty_site_of_As_to_its_neighbours_Å": [2.958, 2.977, 2.989]}, "charge_0": {"direction": ["[1 0 -1]", null, "[1 0 1]"], "change_in_formation_energy_meV": [-106, 0, -56], "mean_distance_from_Ga_to_its_4_nearest_Ga_Å": [2.507, 2.511, 2.516], "mean_distance_from_an_empty_site_of_As_to_its_neighbours_Å": [2.406, 2.403, 2.42]}, "charge_-1": {"direction": ["[1 -1 0]", null, "[1 1 0]"], "change_in_formation_energy_meV": [-153, 0, -67], "mean_distance_from_Ga_to_its_4_nearest_Ga_Å": [2.38, 2.384, 2.389], "mean_distance_from_an_empty_site_of_As_to_its_neighbours_Å": [2.426, 2.429, 2.447]}, "(+1/0)_above_the_valence_band_eV": [0.355, 0.527, 0.516], "(0/-1)_above_the_valence_band_eV": [0.492, 0.538, 0.527]}}, "run_times": ["r²SCAN relaxation and search for lower states of the perfect supercell, in the DFT code (256 atoms): 281 s on 32 vCPUs (AMD EPYC).", "r²SCAN relaxation, in the DFT code, 6 runs (255 atoms): 387 to 863 s each on 16 vCPUs (AMD EPYC 9755, Intel Xeon 6975P-C, Intel Xeon Platinum 8488C).", "HSE06 relaxation and search for lower states of the perfect supercell, in the DFT code (256 atoms): 90 s on one H200.", "HSE06 relaxation, in the DFT code, 2 runs (255 atoms): 25 to 29 s each on one H100.", "HSE06 relaxation and search for lower states, in the DFT code, 3 runs (255 atoms): 100 to 153 s each on one H100.", "HSE06 relaxations and searches for lower states under strain of the perfect supercell, in the DFT code, 8 runs (256 atoms): 164 to 315 s each on one H200.", "HSE06 relaxations and searches for lower states under strain, in the DFT code, 3 runs (255 atoms): 742 to 837 s each on one H100.", "r²SCAN relaxation, in the DFT code, 3 runs (255 atoms): 522 to 696 s each on 32 vCPUs (AMD EPYC 9755, Intel Xeon 6975P-C).", "DD-r²SCAN relaxation and search for lower states of the perfect supercell, in the DFT code (256 atoms): 122 s on one H200.", "DD-r²SCAN relaxation and search for lower states, in the DFT code, 3 runs (255 atoms): 132 to 162 s each on one H100.", "r²SCAN relaxation and search for lower states, in the DFT code, 3 runs (255 atoms): 571 to 1,071 s each on 32 vCPUs (AMD EPYC 9755, Intel Xeon 6975P-C)."]}